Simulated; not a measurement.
{"material": "P4/nmm LaCuOSe(101) on R-3m KNdTe₂(0001)", "family": "junctions of semiconductors and insulators", "design": {"substrate": "KNdTe2", "film": "LaCuOSe", "fit": 1}, "method": "One abrupt interface between two stoichiometric slabs in vacuum, at 0 K, with the film strained to the substrate. Indices are on the axes of each space group's standard setting. Each crystal was relaxed beforehand in r²SCAN+rVV10 in VASP. The learned potential PET-MAD ranked its faces and endings, and with D3 chose the arrangement, and but for magnetic metals and some other magnets set the film's thinning and inner displacements and each slab's far face, which DFT holds as they are. r²SCAN+rVV10 in our DFT code (PAW, 480 eV, dipole correction) relaxed up to 6 Å on each side of the interface, and the same atoms of each slab alone, for up to three pairs of endings. The values are those of the pair with the highest work of separation less the cost of its two cuts, which is the potential's less what the bare slabs gain in DFT. Band edges are those of the unstrained bulk crystals in HSE06, plus any spin–orbit shift from r²SCAN in VASP, lined up by the atoms' potentials in each slab's middle, and followed to the interface along any field there.", "check_against_measurements": {"summary": "The valence offsets were compared with published measurements on 103 pairs, whatever face was measured, and the conduction offsets on 40, many of them derived from measured gaps. They were 0.91 and 0.93 eV off (root mean square). Half of the valence offsets were within 0.38 eV, but 19 missed by over 1 eV, and the worst by 3.9 eV. Sorted afterwards, those with a face that is said to be made neutral by a partly filled plane, or with a warning of a field, did no better than predicting no change, and those with a gap of over 6 eV were about 1.2 eV off. The work and the dipole are unchecked. About a fifth of the library was added after this comparison: most of its magnets, ordered alloys and semimetals, every crystal of over 24 atoms, and those with Pr, Nd or a noble gas.", "properties": {"valence offset": {"bar": "missed, with a mean error in a change of 0.92 eV, against a bar of 0.35 and 1.76 for predicting no change", "least_change_taken_as_resolved": "0.95 eV"}, "conduction offset": {"bar": "missed, with a mean error in a change of 0.70 eV, against a bar of 0.35 and 1.42 for predicting no change", "least_change_taken_as_resolved": "0.95 eV"}}}, "warnings": ["The 4f electrons of Nd are held in the core, as for a trivalent atom, by pslibrary's PAW files with an added f projector that was set by agreement with VASP.", "In real KNdTe₂, 4f levels can lie inside this gap, which may then be narrower, and neither code has them.", "Nothing tests how far the two crystals would react in time, or whether this interface could be grown. Other faces, endings or oxygen contents can give very different values."], "caution": "Some of these results are doubtful; see the notes after them.", "substrate": {"formula": "KNdTe2", "space_group": "R-3m", "lattice_lengths_A": [4.596, 4.596, 24.346], "face": "(0001)", "cells_in_the_ending": 2, "outer_planes_before_relaxing": "K, Te₂ at 2.3 Å", "on_the_relaxed_bare_face": "each element's outermost atom lies at a depth of 0.0 Å for K, 1.9 Å for Te and 3.7 Å for Nd", "hse06_gap_eV": 1.59, "r2scan_rvv10_gap_without_spin_orbit_coupling_eV": 1.52, "spin_orbit_coupling_included": true, "bare_ionisation_energy_eV": 2.23, "bare_electron_affinity_eV": 0.64}, "film": {"formula": "LaCuOSe", "space_group": "P4/nmm", "lattice_lengths_A": [4.043, 4.043, 8.748], "face": "(101)", "cells_in_the_ending": 1, "outer_planes_before_relaxing": "La, CuO at 0.5 Å, Se at 1.1 Å, Se at 1.7 Å", "on_the_relaxed_bare_face": "each element's outermost atom lies at a depth of 0.0 Å for La, 0.3 Å for O, 0.8 Å for Se and 0.9 Å for Cu", "note": "The lattice lengths are the unstrained crystal's, and the bare levels the strained film's.", "hse06_gap_eV": 2.62, "r2scan_rvv10_gap_without_spin_orbit_coupling_eV": 1.82, "spin_orbit_coupling_included": true, "bare_ionisation_energy_eV": 3.24, "bare_electron_affinity_eV": 0.62}, "fit": "2 cells of LaCuOSe(101) on 4 of KNdTe₂(0001), with [010] along [1-100], in 73.2 Å² and 128 atoms; the film is strained by −1.6% and −4.6% in the plane and +2.7% along its normal", "values": {"valence_offset_eV": -0.19, "conduction_offset_eV": 0.85, "work_of_separation_J_per_m2": 0.92, "shortest_distance_across_A": 2.78, "interface_dipole_eV": 0.83, "alignment": "straddling (type I), with the lower conduction edge in KNdTe₂ and the higher valence edge in KNdTe₂"}, "standard_errors": {}, "definitions": {"valence_offset_eV": "The film's valence edge less the substrate's.", "conduction_offset_eV": "The film's conduction edge less the substrate's.", "work_of_separation_J_per_m2": "The energy to part the interface into two relaxed slabs, with the film still strained.", "shortest_distance_across_A": "The shortest distance between an atom of the substrate and one of the film.", "interface_dipole_eV": "How far joining raises the film's levels against the substrate's, from where a common vacuum level puts them."}, "search": ["the learned potential PET-MAD, with D3's dispersion, relaxed 32 placings of 2 pairs of endings, and has a work of separation of 0.96 J/m² for this one", "KNdTe₂(0001) is made neutral by a partly filled outer plane, and ends, before relaxing and in 2 cells of its face, in K, Te₂ at 2.3 Å", "LaCuOSe ends, before relaxing and in one cell of its face, in La, CuO at 0.5 Å, Se at 1.1 Å, Se at 1.7 Å", "the potential has no spin, and was given La in place of Nd"], "other_endings": ["in the same DFT with LaCuOSe ending in Se, CuO at 0.6 Å, La at 1.1 Å, La at 1.9 Å, which ranks 0.66 J/m² behind: valence offset −2.16 eV, conduction offset −1.13 eV, dipole +0.73 eV and work of separation 0.19 J/m², with a bare ionisation energy of 5.12 eV for LaCuOSe and O–K nearest across (its joined cell's furthest atom, of Cu, moved 0.50 Å)"], "bonding": "shortest distance across 2.78 Å (O–K, the film's atom first); contacts within 1.17 times their covalent radii and 0.7 Å of both atoms' shortest: O–K 2.7 per nm² at 2.78–2.79 Å, Se–K 5.5 per nm² at 3.17–3.36 Å, La–Te 2.7 per nm² at 3.33–3.37 Å, Cu–K 2.7 per nm² at 3.41–3.43 Å", "structure": {"cell_A": [[-6.893, -3.98, 0.0], [4.596, -7.96, 0.0], [0.0, 0.0, 56.0]], "symbols": "K Te Te Nd Nd Te Te K K Te Te Nd Nd Te Te K K Te Te Nd Nd Te Te K K Te Te Nd Nd Te Te K K Te Te Nd Nd Te Te K K Te Te Nd Nd Te Te K La Cu O Se Se Cu O La La Cu O Se Se Cu O La La Cu O Se Se Cu O La La Cu O Se Se Cu O La La Cu O Se Se Cu O La La Cu O Se Se Cu O La La Cu O Se Se Cu O La La Cu O Se Se Cu O La La Cu O Se Se Cu O La La Cu O Se Se Cu O La", "substrate_atoms": 48, "positions_from_the_learned_potential_A": [[-2.32, -4.0, 6.68], [-4.62, -5.32, 8.64], [0.02, -5.3, 8.61], [0.02, -2.65, 10.44], [-2.32, -6.65, 10.45], [-2.3, -3.98, 12.26], [2.3, -3.98, 12.26], [-0.0, -5.31, 14.54], [-4.6, -5.31, 14.54], [-2.3, -6.63, 16.83], [0.0, -2.65, 16.83], [2.3, -3.98, 18.6], [-2.3, -3.98, 18.6], [-0.0, -5.31, 20.37], [-4.6, -5.31, 20.37], [-0.0, -2.65, 22.66], [-2.3, -6.63, 22.66], [-2.3, -3.98, 24.95], [-4.6, -7.96, 24.95], [-4.58, -5.32, 26.71], [0.01, -5.31, 26.79], [-0.04, -2.58, 28.57], [-2.31, -6.68, 28.56], [-1.92, -11.66, 30.79], [-0.02, -7.98, 6.68], [-2.32, -9.3, 8.64], [-2.28, -1.32, 8.61], [2.31, -6.63, 10.44], [-4.62, -2.67, 10.45], [-0.0, -7.96, 12.26], [4.6, -7.96, 12.26], [2.3, -9.29, 14.54], [-2.3, -9.29, 14.54], [0.0, -10.61, 16.83], [2.3, -6.63, 16.83], [4.6, -7.96, 18.6], [-0.0, -7.96, 18.6], [2.3, -9.29, 20.37], [-2.3, -9.29, 20.37], [2.3, -6.63, 22.66], [-0.0, -10.61, 22.66], [0.0, -7.96, 24.95], [-2.3, -11.94, 24.95], [-2.32, -9.31, 26.78], [2.29, -9.24, 26.71], [2.27, -6.6, 28.68], [-4.54, -2.7, 28.45], [1.87, -9.45, 30.85], [-1.9, -11.22, 49.32], [-3.65, -8.18, 48.45], [-0.84, -1.12, 49.04], [2.12, -6.23, 48.6], [-4.77, -6.25, 47.81], [1.03, -4.36, 47.02], [-1.8, -11.39, 47.1], [-0.64, -1.47, 46.6], [-2.76, -9.73, 45.71], [-4.5, -6.71, 45.39], [2.97, -7.72, 45.24], [1.29, -4.81, 44.58], [-5.55, -4.9, 44.03], [0.24, -2.98, 43.27], [-2.63, -9.96, 43.37], [3.1, -7.96, 42.86], [-3.58, -8.31, 41.98], [-5.3, -5.31, 41.57], [2.15, -6.3, 41.47], [0.48, -3.39, 40.81], [-1.76, -11.46, 40.26], [-0.57, -1.58, 39.5], [-3.43, -8.56, 39.6], [2.3, -6.55, 39.09], [-4.38, -6.9, 38.21], [-6.11, -3.91, 37.8], [1.35, -4.9, 37.7], [-0.33, -1.99, 37.04], [-2.57, -10.01, 36.53], [3.2, -8.1, 35.86], [-4.26, -7.13, 35.83], [1.48, -5.12, 35.36], [-5.22, -5.5, 34.38], [-2.32, -10.42, 34.13], [0.55, -3.51, 33.89], [3.46, -8.55, 33.44], [-3.37, -8.61, 32.59], [2.35, -6.62, 32.65], [-5.09, -5.77, 31.95], [0.7, -3.76, 31.56], [1.55, -9.23, 49.32], [-0.2, -6.19, 48.45], [-4.29, -3.11, 49.04], [-1.33, -8.22, 48.6], [-1.33, -4.26, 47.81], [-2.41, -6.35, 47.02], [1.65, -9.4, 47.1], [-4.08, -3.46, 46.6], [0.68, -7.74, 45.71], [-1.05, -4.72, 45.39], [-0.47, -9.71, 45.24], [-2.15, -6.8, 44.58], [-2.1, -2.91, 44.03], [-3.21, -4.97, 43.27], [0.82, -7.97, 43.37], [-0.34, -9.95, 42.86], [-0.13, -6.32, 41.98], [-1.86, -3.32, 41.57], [-1.29, -8.29, 41.47], [-2.97, -5.38, 40.81], [1.69, -9.47, 40.26], [-4.02, -3.57, 39.5], [0.01, -6.57, 39.6], [-1.15, -8.54, 39.09], [-0.94, -4.91, 38.21], [-2.67, -1.92, 37.8], [-2.1, -6.89, 37.7], [-3.77, -3.98, 37.04], [0.84, -8.04, 36.53], [-0.22, -10.14, 35.74], [-0.81, -5.13, 35.83], [-1.98, -7.09, 35.34], [-1.74, -3.49, 34.38], [1.07, -8.46, 34.13], [-2.92, -5.46, 33.89], [-4.55, -2.65, 33.3], [0.03, -6.65, 32.59], [-1.06, -8.68, 32.62], [-1.56, -3.73, 31.96], [-2.86, -5.56, 31.57]], "relaxed_positions_A": [[-2.32, -4.0, 6.68], [-4.62, -5.32, 8.64], [0.02, -5.3, 8.61], [0.02, -2.65, 10.44], [-2.32, -6.65, 10.45], [-2.3, -3.98, 12.26], [2.3, -3.98, 12.26], [0.0, -5.31, 14.54], [-4.6, -5.31, 14.54], [-2.3, -6.63, 16.83], [0.0, -2.65, 16.83], [2.3, -3.98, 18.6], [-2.3, -3.98, 18.6], [0.0, -5.31, 20.37], [-4.6, -5.31, 20.37], [0.0, -2.65, 22.66], [-2.3, -6.63, 22.66], [-2.3, -3.98, 24.95], [-4.6, -7.96, 24.95], [-4.57, -5.32, 26.69], [0.01, -5.32, 26.75], [-0.04, -2.59, 28.49], [-2.29, -6.67, 28.47], [-1.91, -11.64, 30.76], [-0.02, -7.98, 6.68], [-2.32, -9.3, 8.64], [-2.28, -1.32, 8.61], [2.31, -6.63, 10.44], [-4.62, -2.67, 10.45], [0.0, -7.96, 12.26], [4.6, -7.96, 12.26], [2.3, -9.29, 14.54], [-2.3, -9.29, 14.54], [0.0, -10.61, 16.83], [2.3, -6.63, 16.83], [4.6, -7.96, 18.6], [0.0, -7.96, 18.6], [2.3, -9.29, 20.37], [-2.3, -9.29, 20.37], [2.3, -6.63, 22.66], [0.0, -10.61, 22.66], [0.0, -7.96, 24.95], [-2.3, -11.94, 24.95], [-2.32, -9.31, 26.74], [2.29, -9.24, 26.67], [2.28, -6.62, 28.56], [-4.55, -2.68, 28.37], [1.83, -9.45, 30.82], [-1.91, -11.21, 49.34], [-3.67, -8.17, 48.47], [-0.86, -1.1, 49.06], [2.1, -6.22, 48.62], [-4.79, -6.23, 47.83], [1.02, -4.35, 47.04], [-1.82, -11.38, 47.12], [-0.65, -1.46, 46.62], [-2.78, -9.71, 45.73], [-4.52, -6.7, 45.41], [2.96, -7.71, 45.26], [1.28, -4.79, 44.6], [-5.56, -4.89, 44.05], [0.22, -2.97, 43.29], [-2.64, -9.95, 43.39], [3.09, -7.94, 42.88], [-3.59, -8.29, 42.0], [-5.32, -5.3, 41.59], [2.14, -6.29, 41.49], [0.46, -3.38, 40.83], [-1.78, -11.45, 40.28], [-0.59, -1.57, 39.52], [-3.45, -8.55, 39.62], [2.28, -6.54, 39.11], [-4.4, -6.89, 38.23], [-6.13, -3.9, 37.82], [1.33, -4.89, 37.72], [-0.34, -1.98, 37.06], [-2.58, -10.02, 36.55], [3.19, -8.11, 35.82], [-4.28, -7.12, 35.84], [1.46, -5.12, 35.37], [-5.22, -5.5, 34.39], [-2.33, -10.44, 34.15], [0.53, -3.5, 33.89], [3.46, -8.58, 33.41], [-3.38, -8.63, 32.6], [2.35, -6.65, 32.7], [-5.09, -5.77, 31.93], [0.68, -3.75, 31.57], [1.53, -9.22, 49.34], [-0.22, -6.18, 48.47], [-4.3, -3.09, 49.06], [-1.35, -8.21, 48.62], [-1.34, -4.24, 47.83], [-2.43, -6.34, 47.04], [1.63, -9.39, 47.12], [-4.1, -3.45, 46.62], [0.67, -7.72, 45.73], [-1.07, -4.71, 45.41], [-0.49, -9.7, 45.26], [-2.17, -6.78, 44.6], [-2.12, -2.9, 44.05], [-3.22, -4.96, 43.29], [0.8, -7.96, 43.39], [-0.36, -9.93, 42.88], [-0.15, -6.3, 42.0], [-1.87, -3.31, 41.59], [-1.31, -8.28, 41.49], [-2.98, -5.37, 40.83], [1.67, -9.46, 40.28], [-4.03, -3.56, 39.52], [-0.0, -6.56, 39.62], [-1.17, -8.53, 39.11], [-0.95, -4.9, 38.23], [-2.68, -1.91, 37.82], [-2.12, -6.88, 37.72], [-3.79, -3.97, 37.06], [0.83, -8.04, 36.55], [-0.24, -10.13, 35.72], [-0.82, -5.13, 35.84], [-1.99, -7.1, 35.36], [-1.76, -3.5, 34.39], [1.07, -8.48, 34.15], [-2.93, -5.47, 33.9], [-4.56, -2.67, 33.3], [0.03, -6.66, 32.6], [-1.07, -8.69, 32.68], [-1.59, -3.75, 31.93], [-2.84, -5.61, 31.58]], "largest_force_eV_per_A": 0.072}, "notes_on_the_results": {"warnings": ["KNdTe₂'s bare levels, and so the dipole, are those of its partly filled plane, and may be far from a real surface's. So may the line-up, where the crystals hardly bond.", "In the slab of LaCuOSe, the elements' potentials have shifted from the bulk's by amounts that differ by 0.41 eV, and their mean places its edges.", "The joined cell has rearranged, moving an atom of K in KNdTe₂ by 5.1 Å, and another search could end elsewhere."]}, "run_times": ["structure search with the learned potential PET-MAD and D3 (128 atoms): 269 s on 16 vCPUs (AMD EPYC).", "r²SCAN+rVV10 potentials and edges of a bulk crystal in our DFT code, 2 runs (4 to 8 atoms): 5 s each on 16 vCPUs (AMD EPYC).", "HSE06 band edges of a bulk crystal in our DFT code (4 atoms): 37 s on 16 vCPUs (AMD EPYC).", "HSE06 band edges of a bulk crystal in our DFT code (8 atoms): 14 s on 16 vCPUs (Intel Xeon).", "r²SCAN+rVV10 relaxation of a slab in our DFT code, 5 runs (48 to 128 atoms): 101 to 1,343 s each on 16 vCPUs (Intel Xeon).", "r²SCAN+rVV10 single point of a slab in our DFT code, 5 runs (48 to 128 atoms): 48 to 618 s each on 16 vCPUs (AMD EPYC, Intel Xeon)."]}